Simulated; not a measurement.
{"what": "One Ar atom of 15 eV hits bare Si₀.₅Ge₀.₅(100), with buckled dimers (p(2×2)), along the normal, as an ion from a plasma would", "aimed_at": "a point 0.1 Å from the middle of the widest gap between the top atoms", "series": "Other records change one of the energy, the projectile, the angle, the aim and the surface.", "method": "Born–Oppenheimer dynamics on r²SCAN forces from plane-wave PAW DFT in VASP, at a cutoff of 400 eV, with the PAW files Si_GW, Ge_d, H_GW and Ar_GW, the Γ point, Gaussian smearing of 0.08 eV and no dipole correction. Our script moved the atoms by velocity Verlet, with a varying time step. The slab was relaxed in r²SCAN, to forces of 0.04 eV/Å, and starts at rest, with no thermal or zero-point motion. The Ar arrives as a neutral atom with 15 eV far from the surface, and stands for an ion that has been neutralised on its way in. The atoms at the slab's back are on weak springs, with friction and a mass of at least 16 daltons, so that they take up the shock as a deep solid would. Atoms over 6.3 Å to the side of the first contact have a weaker friction, which takes up what would have spread sideways, unless the projectile has touched them or they're off their sites. Spin-polarised states are tried as atoms come loose. They're also tried every 70 steps while a bond is broken. If a trial's state is lower, and the atom or group that gains the moment is loose, that gets the difference back as motion, having been pulled back by too high a state. Otherwise the difference is lost. Whatever comes clear of the slab is taken out of the cell, and its energy is corrected for the rest of its way by calculating it and the slab apart. The run ends 60 fs after the last atom had 1 eV or was on its way out, or at a limit of time or steps. It goes on for up to 510 fs after the hardest collision while a halogen, or a projectile heavier than He, is driven in and most of the energy is potential, since it may then rebound. If a bond has changed, an atom other than H is over 2 Å from its place, or the slab has gained or lost an atom, it's then relaxed with its back held, which is a sudden quench.", "surface": "The slab was cut from the bulk crystal, with 7 atomic layers and an H-capped back. The lowest 2 layers and their H are held. The alloy is one random arrangement, with each layer half Ge and every dimer Si–Ge, whereas Ge gathers at a real face. For this impact it was repeated sideways, to 2 times the area. The cell is Ge₅₆Si₅₆H₃₂, over 245 Å², and 9.5 Å thick. Here only 64 atoms count as its back, and the rest are free.", "known_errors": "This is one trajectory, and no yield or mean. The first collision changes smoothly with the aim and the energy, but what leaves and what damage stays can change wholly with a shift of a few tenths of an Å, as a real surface's vibrations would bring. The surface is undamaged, where one under a plasma is soon disordered. The electrons stay in their ground state, so an ion's neutralisation energy and any heating of the electrons are left out. Along the part of its path that lies no more than 1 Å outside the slab, Lindhard and Scharff's formula puts the projectile's loss to them at 1.4 eV (10% of its energy), which is only a rough guide for so slow an atom. The usual cells' sizes and frictions were tested with the learned potential NEP89 and a ZBL repulsion, on 780 impacts of Ar at 25 to 75 eV on 13 surfaces, against cells of about 800 to 1,500 atoms, which for the amorphous ones were wider but no deeper. The projectile's fate was the same in 97%, and the energy that it kept differed by a mean 0.4% of the impact's. Where either cell lost an atom off its top, both lost as many in about 70%. The counts of broken bonds differed by 28% of their mean. This sort of impact hasn't been checked against measurements.", "depths": "Depths count down from the host's top, which is the highest atom of its own elements in the slab at rest, outside any loose molecule, and are negative above that. Bonds are judged by distance.", "first_atoms_near_the_line_of_flight_in_r²SCAN": [{"atom": "Ge", "depth_Å": 2.92, "off_the_line_by_Å": 0.51, "bonded_to": "3 Ge and 1 Si", "its_shortest_bond_Å": 2.44, "Bader_charge_e": -0.06}, {"atom": "Ge", "depth_Å": 4.31, "off_the_line_by_Å": 1.52, "bonded_to": "3 Ge and 1 Si", "its_shortest_bond_Å": 2.41, "Bader_charge_e": -0.08}, {"atom": "Si", "depth_Å": 7.2, "off_the_line_by_Å": 1.94, "bonded_to": "3 Ge and 1 Si", "its_shortest_bond_Å": 2.36, "Bader_charge_e": 0.27}, {"atom": "Ge", "depth_Å": 8.59, "off_the_line_by_Å": 0.45, "bonded_to": "2 Si and 2 H", "its_shortest_bond_Å": 1.51, "Bader_charge_e": 0.36}], "outcome_in_r²SCAN": "The Ar is reflected, and keeps 5.35 eV (35.7% of its energy). Nothing else leaves within 335 fs. No bond is left broken or new.", "the_trajectory_in_r²SCAN": {"fs": 335, "steps": 128, "the_projectile's_greatest_depth_Å": 1.42, "its_closest_approaches_Å": {"Ge": 1.9, "Si": 2.5}, "what_came_clear": [{"what": "Ar", "through": "the top", "clear_after_fs": 194, "kinetic_energy_far_away_eV": 5.35, "degrees_from_the_normal": 27, "turned_by_degrees": 153, "cost_of_the_rest_of_its_way_when_taken_out_eV": 0.01}], "greatest_kinetic_energy_of_one_of_the_slab's_atoms_eV": {"Si": {"in_the_trajectory": 0.9, "from_a_head-on_collision_of_two_free_atoms": 14.54}, "Ge": {"in_the_trajectory": 2.75, "from_a_head-on_collision_of_two_free_atoms": 13.74}}, "where_the_energy_is_at_the_end_eV": {"the_motion_of_all_that_left": 5.35, "the_motion_of_all_that_stayed": 4.77, "potential_energy": 3.71, "taken_up_by_friction": 1.36, "lost_by_the_total's_error": -0.19}, "some_steps": {"columns": ["fs", "the projectile's depth, Å", "its kinetic energy, eV", "its nearest atom, Å", "the slab's kinetic energy, eV", "the potential energy, eV"], "rows": [[1.3, -2.14, 15.03, "Ge 3.90", 0.0, -0.03], [8.9, -1.49, 14.99, "Ge 3.57", 0.0, 0.01], [16.6, -0.84, 14.72, "Ge 3.06", 0.0, 0.3], [24.4, -0.19, 13.68, "Ge 2.61", 0.01, 1.34], [32.7, 0.45, 10.64, "Ge 2.28", 0.11, 4.28], [45.8, 1.19, 3.36, "Ge 1.93", 1.71, 9.99], [48.7, 1.28, 2.5, "Ge 1.90", 2.52, 10.05], [63.6, 1.41, 3.74, "Ge 2.37", 5.21, 6.06], [91.8, 1.04, 3.84, "Si 2.51", 4.0, 7.19], [121.5, 0.13, 4.51, "Si 2.87", 2.51, 7.94], [161.0, -1.58, 5.3, "Ge 3.38", 1.81, 7.62], [186.6, -2.75, 5.36, "Ge 4.01", 2.75, 6.51], [227.3, null, null, null, 3.57, 5.5], [311.3, null, null, null, 5.4, 3.2]]}}, "the_hardest_collision": {"about": "The step with the greatest force on the projectile, before anything had left. Its potential energy counts from the slab at rest and the projectile far away, and is a single point in each method on r²SCAN's structures. ", "fs": 48.7, "depth_Å": 1.28, "nearest_atom": "Ge", "distance_Å": 1.9, "r²SCAN_force_eV_per_Å": 15.0, "the_projectile's_kinetic_energy_eV": 2.5, "potential_energy_eV": {"r²SCAN": 10.04, "r²SCAN+rVV10": 9.83, "PBEsol": 9.21, "RPBE": 10.58}, "the_methods'_spread": "1.37 eV, which is 9% of the impact's energy"}, "starting_structure": {"about": "36 atoms at and beneath the first contact, relaxed in r²SCAN. All places are in Cartesian Å, with x and y from the aim, and z from the host's top. The line of flight crosses x = y = 0 at z = -0.92.", "cell": [[11.067, 11.067, 0.0], [-11.067, 11.067, 0.0], [0.0, 0.0, 23.5]], "r²SCAN_gap_on_these_k-points_eV": 0.59, "atoms": ["Ge 4.82 -2.41 0.00", "Ge -0.05 -3.67 -0.01", "Ge -0.68 3.15 -0.06", "Si -3.78 0.58 -0.92", "Si 1.77 -5.03 -0.94", "Si 3.02 -1.01 -0.95", "Si -2.51 4.51 -0.97", "Ge 0.87 -1.83 -1.45", "Ge 3.93 -4.26 -1.46", "Ge -1.62 1.30 -1.48", "Si -4.59 3.68 -1.54", "Ge -4.54 -1.53 -1.72", "Si 3.86 1.03 -1.74", "Si -1.68 -4.52 -1.75", "Si 0.97 4.01 -1.75", "Ge -0.41 -0.31 -2.92", "Si 2.41 2.51 -2.92", "Si -3.09 -3.03 -2.97", "Ge 2.41 -3.03 -3.10", "Ge -3.14 2.50 -3.13", "Si 5.15 -0.26 -3.23", "Si -0.37 5.26 -3.23", "Si -0.37 -5.81 -3.23", "Ge 1.04 1.11 -4.31", "Ge 3.77 3.89 -4.38", "Si -1.78 -1.66 -4.41", "Si 3.81 -1.67 -4.48", "Si -1.73 3.87 -4.49", "Ge 0.97 -4.38 -4.57", "Ge -4.54 1.11 -4.58", "Ge -0.37 2.46 -5.80", "Ge 2.41 -0.28 -5.82", "Si -3.08 -0.27 -5.85", "Si -0.41 -2.96 -5.88", "Si 1.02 -1.64 -7.20", "Si -1.74 1.12 -7.20"]}, "run_times": ["r²SCAN relaxation in VASP (144 atoms): 4,425 s on 32 vCPUs (AMD EPYC).", "single points of a free atom or molecule in VASP, in several spin states (r²SCAN) (1 atoms): 32 s on 16 vCPUs (AMD EPYC).", "a leg of a r²SCAN trajectory in VASP, 3 runs (145 atoms): 742 to 7,293 s each on 32 vCPUs (AMD EPYC).", "single points in VASP (r²SCAN, r²SCAN+rVV10, PBEsol, RPBE), 2 runs (144 to 145 atoms): 423 to 1,728 s each on 32 vCPUs (AMD EPYC, Intel Xeon).", "single points of a free atom or molecule in VASP, in several spin states (r²SCAN, r²SCAN+rVV10, PBEsol, RPBE) (1 atoms): 54 s on 16 vCPUs (AMD EPYC).", "r²SCAN single point in VASP, with Bader's charges by critic2 (144 atoms): 305 s on 32 vCPUs (AMD EPYC)."]}